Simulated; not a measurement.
{"material": "Fm-3m MgSe(100) on C2/m As₂Te₃(001)", "family": "junctions of semiconductors and insulators", "design": {"substrate": "As2Te3", "film": "MgSe", "fit": 1}, "method": "One abrupt interface between two stoichiometric slabs in vacuum, at 0 K, with the film strained to the substrate. Indices are on the axes of each space group's standard setting. Each crystal was relaxed beforehand in r²SCAN+rVV10 in VASP. The learned potential PET-MAD ranked its faces and endings, and with D3 chose the arrangement, and but for magnetic metals and some other magnets set the film's thinning and inner displacements and each slab's far face, which DFT holds as they are. r²SCAN+rVV10 in our DFT code (PAW, 480 eV, dipole correction) relaxed up to 6 Å on each side of the interface, and the same atoms of each slab alone, for up to three pairs of endings. The values are those of the pair with the highest work of separation less the cost of its two cuts, which is the potential's less what the bare slabs gain in DFT. Band edges are those of the unstrained bulk crystals in HSE06, plus any spin–orbit shift from r²SCAN in VASP, lined up by the atoms' potentials in each slab's middle, and followed to the interface along any field there.", "check_against_measurements": {"summary": "The valence offsets were compared with published measurements on 103 pairs, whatever face was measured, and the conduction offsets on 40, many of them derived from measured gaps. They were 0.91 and 0.93 eV off (root mean square). Half of the valence offsets were within 0.38 eV, but 19 missed by over 1 eV, and the worst by 3.9 eV. Sorted afterwards, those with a face that is said to be made neutral by a partly filled plane, or with a warning of a field, did no better than predicting no change, and those with a gap of over 6 eV were about 1.2 eV off. The work and the dipole are unchecked. About a fifth of the library was added after this comparison: most of its magnets, ordered alloys and semimetals, every crystal of over 24 atoms, and those with Pr, Nd or a noble gas.", "properties": {"valence offset": {"bar": "missed, with a mean error in a change of 0.92 eV, against a bar of 0.35 and 1.76 for predicting no change", "least_change_taken_as_resolved": "0.95 eV"}, "conduction offset": {"bar": "missed, with a mean error in a change of 0.70 eV, against a bar of 0.35 and 1.42 for predicting no change", "least_change_taken_as_resolved": "0.95 eV"}}}, "known_limit": "Our DFT code often warns that a k-mesh, which is shifted off Γ, lacks the crystal's symmetry. For 107 bulk crystals with that warning, the HSE06 gaps were within 0.1 eV of VASP's. Its effect on the slabs is untested.", "warnings": ["Spin–orbit coupling may close or invert As₂Te₃'s gap, which these edges don't allow for, so they may be out by a few tenths of an eV.", "Nothing tests how far the two crystals would react in time, or whether this interface could be grown. Other faces, endings or oxygen contents can give very different values."], "substrate": {"formula": "As2Te3", "space_group": "C2/m", "lattice_lengths_A": [14.653, 4.022, 10.022], "face": "(001)", "cells_in_the_ending": 1, "outer_planes_before_relaxing": "As, Te at 1.0 Å, Te at 1.5 Å, As at 3.0 Å", "on_the_relaxed_bare_face": "each element's outermost atom lies at a depth of 0.0 Å for As and 0.8 Å for Te", "hse06_gap_eV": 0.67, "r2scan_rvv10_gap_without_spin_orbit_coupling_eV": 0.57, "spin_orbit_coupling_included": true, "bare_ionisation_energy_eV": 4.89, "bare_electron_affinity_eV": 4.22}, "film": {"formula": "MgSe", "space_group": "Fm-3m", "lattice_lengths_A": [5.451, 5.451, 5.451], "face": "(100)", "cells_in_the_ending": 1, "outer_planes_before_relaxing": "MgSe, MgSe at 2.7 Å", "on_the_relaxed_bare_face": "each element's outermost atom lies at a depth of 0.0 Å for Se and 0.2 Å for Mg", "note": "The lattice lengths are the unstrained crystal's, and the bare levels the strained film's.", "hse06_gap_eV": 2.54, "r2scan_rvv10_gap_without_spin_orbit_coupling_eV": 2.47, "spin_orbit_coupling_included": true, "bare_ionisation_energy_eV": 5.52, "bare_electron_affinity_eV": 2.98}, "fit": "6 cells of MgSe(100) on 3 of As₂Te₃(001), with [01-1] along [1-10], in 88.4 Å² and 174 atoms; the film is strained by +2.4% and −3.2% in the plane and +0.5% along its normal", "values": {"valence_offset_eV": -0.56, "conduction_offset_eV": 1.31, "work_of_separation_J_per_m2": 0.36, "shortest_distance_across_A": 2.89, "interface_dipole_eV": 0.07, "alignment": "straddling (type I), with the lower conduction edge in As₂Te₃ and the higher valence edge in As₂Te₃"}, "standard_errors": {}, "definitions": {"valence_offset_eV": "The film's valence edge less the substrate's.", "conduction_offset_eV": "The film's conduction edge less the substrate's.", "work_of_separation_J_per_m2": "The energy to part the interface into two relaxed slabs, with the film still strained.", "shortest_distance_across_A": "The shortest distance between an atom of the substrate and one of the film.", "interface_dipole_eV": "How far joining raises the film's levels against the substrate's, from where a common vacuum level puts them."}, "search": ["the learned potential PET-MAD, with D3's dispersion, relaxed 32 placings, and has a work of separation of 0.42 J/m² for this one", "As₂Te₃ ends, before relaxing and in one cell of its face, in As, Te at 1.0 Å, Te at 1.5 Å, As at 3.0 Å", "MgSe ends, before relaxing and in one cell of its face, in MgSe, MgSe at 2.7 Å"], "other_endings": [], "bonding": "shortest distance across 2.89 Å (Mg–As, the film's atom first); contacts within 1.17 times their covalent radii and 0.7 Å of both atoms' shortest: Mg–As 2.3 per nm² at 2.89–2.98 Å", "structure": {"cell_A": [[2.011, 7.327, 0.0], [-12.065, 0.0, 0.0], [0.0, 0.0, 61.44]], "symbols": "As Te Te As Te Te As Te Te As As Te Te As Te Te As Te Te As As Te Te As Te Te As Te Te As As Te Te As Te Te As Te Te As As Te Te As Te Te As Te Te As As Te Te As Te Te As Te Te As As Te Te As Te Te As Te Te As As Te Te As Te Te As Te Te As As Te Te As Te Te As Te Te As Mg Se Mg Se Mg Se Mg Se Mg Se Mg Se Mg Se Mg Se Mg Se Mg Se Mg Se Mg Se Mg Se Mg Se Mg Se Mg Se Mg Se Mg Se Mg Se Mg Se Mg Se Mg Se Mg Se Mg Se Mg Se Mg Se Mg Se Mg Se Mg Se Mg Se Mg Se Mg Se Mg Se Mg Se Mg Se Mg Se Mg Se Mg Se Mg Se Mg Se Mg Se Mg Se", "substrate_atoms": 90, "positions_from_the_learned_potential_A": [[-6.02, 6.98, 6.89], [-8.04, 2.1, 7.74], [-8.03, 5.91, 8.33], [-6.04, 1.3, 9.71], [-6.03, 3.81, 10.8], [-8.04, 0.3, 11.46], [-8.04, 2.82, 12.56], [-8.04, 5.44, 14.02], [-6.03, 1.92, 14.49], [-6.03, 4.35, 15.51], [-8.04, 0.54, 16.77], [-8.04, 2.98, 17.79], [-8.04, 6.78, 18.27], [-6.03, 2.07, 19.73], [-6.03, 4.61, 20.81], [-8.04, 1.1, 21.46], [-8.04, 3.63, 22.55], [-8.04, 6.25, 24.01], [-6.03, 2.73, 24.48], [-6.03, 5.16, 25.5], [-8.04, 1.35, 26.76], [-8.04, 3.79, 27.78], [-6.03, 0.26, 28.26], [-6.03, 2.88, 29.72], [-6.08, 5.4, 30.82], [-8.03, 1.93, 31.47], [-8.0, 4.45, 32.58], [-7.92, 7.23, 33.87], [-6.09, 3.57, 34.55], [-6.02, 6.05, 35.35], [-2.0, 6.98, 6.89], [-4.02, 2.1, 7.74], [-4.01, 5.91, 8.33], [-2.01, 1.3, 9.71], [-2.01, 3.81, 10.8], [-4.02, 0.3, 11.46], [-4.02, 2.82, 12.56], [-4.02, 5.44, 14.02], [-2.01, 1.92, 14.49], [-2.01, 4.35, 15.51], [-4.02, 0.54, 16.77], [-4.02, 2.98, 17.79], [-4.02, 6.78, 18.27], [-2.01, 2.07, 19.73], [-2.01, 4.61, 20.81], [-4.02, 1.1, 21.46], [-4.02, 3.63, 22.55], [-4.02, 6.25, 24.01], [-2.01, 2.73, 24.48], [-2.01, 5.16, 25.5], [-4.02, 1.35, 26.76], [-4.02, 3.79, 27.78], [-2.01, 0.26, 28.26], [-2.01, 2.88, 29.72], [-2.02, 5.39, 30.83], [-4.04, 1.87, 31.42], [-3.99, 4.35, 32.56], [-4.01, 7.07, 33.93], [-2.05, 3.49, 34.43], [-2.03, 5.93, 35.33], [-10.04, 6.98, 6.89], [0.0, 2.1, 7.74], [0.01, 5.91, 8.33], [-10.06, 1.3, 9.71], [-10.05, 3.81, 10.8], [-0.0, 0.3, 11.46], [-0.0, 2.82, 12.56], [-0.0, 5.44, 14.02], [-10.05, 1.92, 14.49], [-10.05, 4.35, 15.51], [-0.0, 0.54, 16.77], [-0.0, 2.98, 17.79], [0.0, 6.78, 18.27], [-10.05, 2.07, 19.73], [-10.05, 4.61, 20.81], [-0.0, 1.1, 21.46], [-0.0, 3.63, 22.55], [-0.0, 6.25, 24.01], [-10.05, 2.73, 24.48], [-10.05, 5.16, 25.5], [-0.0, 1.35, 26.76], [-0.0, 3.79, 27.78], [-10.05, 0.26, 28.26], [-10.05, 2.88, 29.72], [-10.08, 5.41, 30.81], [0.03, 1.89, 31.49], [0.03, 4.4, 32.6], [-0.09, 7.15, 33.93], [-10.11, 3.81, 34.75], [-10.01, 6.35, 35.35], [-6.78, 2.74, 54.33], [-9.12, 1.51, 54.55], [-9.12, 1.52, 51.81], [-6.77, 2.74, 51.7], [-6.77, 2.74, 49.0], [-9.12, 1.52, 49.0], [-9.12, 1.52, 46.26], [-6.77, 2.74, 46.26], [-6.77, 2.74, 43.52], [-9.12, 1.52, 43.52], [-9.12, 1.52, 40.72], [-6.78, 2.75, 40.8], [-5.77, 6.43, 38.16], [-9.13, 1.49, 37.94], [-5.77, 6.4, 54.33], [-8.12, 5.17, 54.55], [-8.11, 5.18, 51.81], [-5.77, 6.4, 51.7], [-5.77, 6.4, 49.0], [-8.11, 5.18, 49.0], [-8.11, 5.18, 46.26], [-5.77, 6.4, 46.26], [-5.77, 6.4, 43.52], [-8.11, 5.18, 43.52], [-8.12, 5.18, 40.76], [-5.77, 6.41, 40.81], [-6.78, 2.75, 38.14], [-8.12, 5.15, 38.0], [-10.46, 3.96, 54.33], [-0.74, 2.73, 54.55], [-0.74, 2.74, 51.81], [-10.46, 3.96, 51.7], [-10.46, 3.96, 49.0], [-0.74, 2.74, 49.0], [-0.74, 2.74, 46.26], [-10.46, 3.96, 46.26], [-10.46, 3.96, 43.52], [-0.74, 2.74, 43.52], [-0.74, 2.73, 40.72], [-10.46, 3.94, 40.79], [-11.48, 0.28, 38.17], [-0.76, 2.69, 37.97], [-11.47, 0.29, 54.33], [0.26, 6.39, 54.55], [0.26, 6.4, 51.81], [-11.46, 0.29, 51.7], [-11.46, 0.3, 49.0], [0.26, 6.4, 49.0], [0.26, 6.4, 46.26], [-11.46, 0.3, 46.26], [-11.46, 0.3, 43.52], [0.26, 6.4, 43.52], [0.27, 6.38, 40.78], [-11.46, 0.28, 40.81], [-10.47, 3.88, 38.09], [0.24, 6.37, 38.06], [-2.09, 5.18, 54.33], [-4.43, 3.95, 54.55], [-4.43, 3.96, 51.81], [-2.08, 5.18, 51.7], [-2.08, 5.18, 49.0], [-4.43, 3.96, 49.0], [-4.43, 3.96, 46.26], [-2.08, 5.18, 46.26], [-2.08, 5.18, 43.52], [-4.43, 3.96, 43.52], [-4.43, 3.97, 40.75], [-2.08, 5.18, 40.82], [-3.1, 1.54, 38.22], [-4.41, 3.98, 38.0], [-3.09, 1.52, 54.33], [-5.43, 0.29, 54.55], [-5.43, 0.3, 51.81], [-3.09, 1.52, 51.7], [-3.09, 1.52, 49.0], [-5.43, 0.3, 49.0], [-5.43, 0.3, 46.26], [-3.09, 1.52, 46.26], [-3.09, 1.52, 43.52], [-5.43, 0.3, 43.52], [-5.44, 0.32, 40.75], [-3.08, 1.52, 40.83], [-2.1, 5.2, 38.19], [-5.44, 0.38, 38.01]], "relaxed_positions_A": [[-6.02, 6.98, 6.89], [-8.04, 2.1, 7.74], [-8.03, 5.91, 8.33], [-6.04, 1.3, 9.71], [-6.03, 3.81, 10.8], [-8.04, 0.3, 11.46], [-8.04, 2.82, 12.56], [-8.04, 5.44, 14.02], [-6.03, 1.92, 14.49], [-6.03, 4.35, 15.51], [-8.04, 0.54, 16.77], [-8.04, 2.98, 17.79], [-8.04, 6.78, 18.27], [-6.03, 2.07, 19.73], [-6.03, 4.61, 20.81], [-8.04, 1.1, 21.46], [-8.04, 3.63, 22.55], [-8.04, 6.25, 24.01], [-6.03, 2.73, 24.48], [-6.03, 5.16, 25.5], [-8.04, 1.35, 26.76], [-8.04, 3.79, 27.78], [-6.03, 0.26, 28.26], [-6.03, 2.88, 29.72], [-6.06, 5.4, 30.83], [-8.02, 1.93, 31.45], [-7.97, 4.44, 32.55], [-7.92, 7.17, 33.81], [-6.08, 3.54, 34.53], [-6.02, 6.03, 35.32], [-2.0, 6.98, 6.89], [-4.02, 2.1, 7.74], [-4.01, 5.91, 8.33], [-2.01, 1.3, 9.71], [-2.01, 3.81, 10.8], [-4.02, 0.3, 11.46], [-4.02, 2.82, 12.56], [-4.02, 5.44, 14.02], [-2.01, 1.92, 14.49], [-2.01, 4.35, 15.51], [-4.02, 0.54, 16.77], [-4.02, 2.98, 17.79], [-4.02, 6.78, 18.27], [-2.01, 2.07, 19.73], [-2.01, 4.61, 20.81], [-4.02, 1.1, 21.46], [-4.02, 3.63, 22.55], [-4.02, 6.25, 24.01], [-2.01, 2.73, 24.48], [-2.01, 5.16, 25.5], [-4.02, 1.35, 26.76], [-4.02, 3.79, 27.78], [-2.01, 0.26, 28.26], [-2.01, 2.88, 29.72], [-2.02, 5.38, 30.84], [-4.03, 1.86, 31.4], [-3.97, 4.33, 32.56], [-3.99, 7.04, 33.88], [-2.03, 3.47, 34.42], [-2.0, 5.92, 35.31], [-10.04, 6.98, 6.89], [0.0, 2.1, 7.74], [0.01, 5.91, 8.33], [-10.06, 1.3, 9.71], [-10.05, 3.81, 10.8], [-0.0, 0.3, 11.46], [0.0, 2.82, 12.56], [0.0, 5.44, 14.02], [-10.05, 1.92, 14.49], [-10.05, 4.35, 15.51], [0.0, 0.54, 16.77], [0.0, 2.98, 17.79], [0.0, 6.78, 18.27], [-10.05, 2.07, 19.73], [-10.05, 4.61, 20.81], [0.0, 1.1, 21.46], [0.0, 3.63, 22.55], [0.0, 6.25, 24.01], [-10.05, 2.73, 24.48], [-10.05, 5.16, 25.5], [0.0, 1.35, 26.76], [0.0, 3.79, 27.78], [-10.05, 0.26, 28.26], [-10.05, 2.88, 29.72], [-10.08, 5.4, 30.83], [0.03, 1.89, 31.46], [0.03, 4.38, 32.59], [-0.07, 7.13, 33.87], [-10.09, 3.76, 34.72], [-10.0, 6.28, 35.33], [-6.78, 2.74, 54.35], [-9.13, 1.51, 54.57], [-9.13, 1.52, 51.82], [-6.78, 2.74, 51.71], [-6.78, 2.74, 49.02], [-9.13, 1.52, 49.02], [-9.13, 1.52, 46.28], [-6.78, 2.74, 46.28], [-6.78, 2.74, 43.54], [-9.13, 1.52, 43.54], [-9.12, 1.52, 40.72], [-6.78, 2.75, 40.81], [-5.77, 6.43, 38.17], [-9.13, 1.49, 37.95], [-5.78, 6.4, 54.35], [-8.12, 5.17, 54.57], [-8.12, 5.18, 51.82], [-5.77, 6.4, 51.71], [-5.77, 6.4, 49.02], [-8.12, 5.18, 49.02], [-8.12, 5.18, 46.28], [-5.77, 6.4, 46.28], [-5.77, 6.4, 43.54], [-8.12, 5.18, 43.54], [-8.12, 5.18, 40.76], [-5.77, 6.41, 40.81], [-6.78, 2.75, 38.14], [-8.13, 5.16, 37.99], [-10.47, 3.96, 54.35], [-0.75, 2.73, 54.57], [-0.75, 2.74, 51.82], [-10.47, 3.96, 51.71], [-10.47, 3.96, 49.02], [-0.75, 2.74, 49.02], [-0.75, 2.74, 46.28], [-10.47, 3.96, 46.28], [-10.47, 3.96, 43.54], [-0.75, 2.74, 43.54], [-0.74, 2.74, 40.73], [-10.46, 3.95, 40.8], [-11.48, 0.29, 38.19], [-0.76, 2.7, 37.98], [-11.48, 0.3, 54.35], [0.26, 6.4, 54.57], [0.26, 6.41, 51.82], [-11.47, 0.3, 51.71], [-11.47, 0.3, 49.02], [0.26, 6.4, 49.02], [0.26, 6.4, 46.28], [-11.47, 0.3, 46.28], [-11.47, 0.3, 43.54], [0.26, 6.4, 43.54], [0.27, 6.38, 40.78], [-11.47, 0.29, 40.82], [-10.47, 3.88, 38.11], [0.24, 6.38, 38.04], [-2.09, 5.18, 54.35], [-4.43, 3.95, 54.57], [-4.43, 3.96, 51.82], [-2.09, 5.18, 51.71], [-2.09, 5.18, 49.02], [-4.43, 3.96, 49.02], [-4.43, 3.96, 46.28], [-2.09, 5.18, 46.28], [-2.09, 5.18, 43.54], [-4.43, 3.96, 43.54], [-4.44, 3.97, 40.75], [-2.09, 5.19, 40.83], [-3.1, 1.55, 38.22], [-4.41, 3.99, 38.0], [-3.1, 1.52, 54.35], [-5.44, 0.29, 54.57], [-5.44, 0.3, 51.82], [-3.09, 1.52, 51.71], [-3.09, 1.52, 49.02], [-5.44, 0.3, 49.02], [-5.44, 0.3, 46.28], [-3.09, 1.52, 46.28], [-3.09, 1.52, 43.54], [-5.44, 0.3, 43.54], [-5.44, 0.32, 40.75], [-3.09, 1.52, 40.84], [-2.1, 5.21, 38.2], [-5.44, 0.37, 38.0]], "largest_force_eV_per_A": 0.041}, "run_times": ["structure search with the learned potential PET-MAD and D3 (174 atoms): 196 s on 16 vCPUs (AMD EPYC).", "r²SCAN+rVV10 potentials and edges of a bulk crystal in our DFT code, 2 runs (2 to 10 atoms): 5 to 6 s each on 16 vCPUs (AMD EPYC).", "HSE06 band edges of a bulk crystal in our DFT code, 2 runs (2 to 10 atoms): 6 to 19 s each on 16 vCPUs (AMD EPYC).", "r²SCAN+rVV10 relaxation of a slab in our DFT code, 3 runs (84 to 174 atoms): 113 to 426 s each on 16 vCPUs (AMD EPYC, Intel Xeon).", "r²SCAN+rVV10 single point of a slab in our DFT code, 3 runs (84 to 174 atoms): 178 to 280 s each on 16 vCPUs (AMD EPYC, Intel Xeon)."]}